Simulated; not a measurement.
{"material": "P2₁3 CoSi(100) on P-4m2 InGaP₂(100) [zincblende (110)]", "family": "metals on semiconductors and insulators", "design": {"substrate": "InGaP2", "film": "CoSi", "fit": 1}, "method": "One abrupt interface between two stoichiometric slabs in vacuum, at 0 K, with the film strained to the substrate. Indices are on the axes of each space group's standard setting. Each crystal was relaxed beforehand in r²SCAN+rVV10 in VASP. The learned potential PET-MAD ranked its faces and endings, and with D3 chose the arrangement, and but for magnetic metals and some other magnets set the film's thinning and inner displacements and each slab's far face, which DFT holds as they are. r²SCAN+rVV10 in our DFT code (PAW, 480 eV, dipole correction) relaxed up to 6 Å on each side of the interface, and the same atoms of each slab alone, for up to three pairs of endings. The values are those of the pair with the highest work of separation less the cost of its two cuts, which is the potential's less what the bare slabs gain in DFT. Band edges are those of the unstrained bulk crystals in HSE06, plus any spin–orbit shift from r²SCAN in VASP, lined up by the atoms' potentials in each slab's middle, and followed to the interface along any field there.", "check_against_measurements": {"summary": "The barriers were compared with published measurements on 249 pairs, whatever face was measured and with a pair's two barriers related by its measured gap, and were 0.45 eV off for electrons and 0.53 for holes (root mean square), with the largest misses on wide gaps. Their differences between two substrates under one metal beat predicting none, though for electrons only narrowly without the gaps of over 5 eV, but those between two metals on one substrate didn't: they were 0.44 eV off against 0.38, though 70% of those measured at 0.2 eV or more had the right sign. The works were compared with those of 62 pairs, mostly from liquid drops on ceramics or glass and then raised by 28% (the median by which the solid metals' calculated surface energies exceed their liquids' measured surface tensions), and were 0.76 J/m² too high on average, most of all on nitrides, SiC and diamond, and their differences were worse than predicting none (1.04 against 0.54 J/m²). The dipole is unchecked. Where two metals' barriers were calculated to differ by 0.65 eV or more, the measured difference was typically a third of that, so a ranking of metals is the calculation's, and may not hold in real contacts. The 25 electron barriers that were calculated at 0.6 eV or less, with 1.5 eV or more for holes, were 0.5 eV too low on average. About a fifth of the library was added after this comparison: most of its magnets, ordered alloys and semimetals, every crystal of over 24 atoms, and those with Pr, Nd or a noble gas. Eleven electron barriers with those metals, seven of them Cr's, were then 0.77 eV off, or 0.43 without Cr on BN, which was 2.2 eV too low. Three more were stopped unfinished.", "properties": {"electron barrier": {"bar": "missed, with an error in a change of substrate of 0.63 eV, against a bar of 0.40 and 1.31 for predicting no change", "least_change_taken_as_resolved": "0.65 eV"}, "hole barrier": {"bar": "missed, with an error in a change of substrate of 0.80 eV, against a bar of 0.40 and 1.71 for predicting no change", "least_change_taken_as_resolved": "0.8 eV"}}, "failed": {"a barrier's change between two metals on one substrate": "an error of 0.44 eV, against a bar of 0.40 and 0.38 for predicting no change", "work of separation": "an error in a change of 1.04 J/m², against a bar of 0.45 and 0.54 for predicting no change"}}, "known_limit": "Against measurements of liquid metals on crystals with a gap, this method's works of separation did worse than predicting no change. They are those of ideal, clean faces, and can be many times the measured ones, above all on diamond, SiC and nitrides.", "warnings": ["Under this face, InGaP₂'s ordered cell has planes with unlike shares of In and Ga, where a random alloy's are alike. So its bare levels and the values belong to this ordering and ending, and needn't be the alloy's.", "InGaP₂ is a small ordered cell, which stands for a crystal whose mixed atoms are usually disordered. Its gap and band edges may differ from a random one's by a few tenths of an eV.", "Nothing tests how far the two crystals would react in time, or whether this interface could be grown. Other faces, endings or oxygen contents can give very different values."], "caution": "Some of these results are doubtful; see the notes after them.", "substrate": {"formula": "InGaP2", "space_group": "P-4m2", "lattice_lengths_A": [3.985, 3.985, 5.709], "face": "(100)", "cells_in_the_ending": 1, "outer_planes_before_relaxing": "GaP, InP at 2.0 Å", "on_the_relaxed_bare_face": "each element's outermost atom lies at a depth of 0.0 Å for P, 0.7 Å for Ga and 2.1 Å for In", "hse06_gap_eV": 1.78, "r2scan_rvv10_gap_without_spin_orbit_coupling_eV": 1.39, "spin_orbit_coupling_included": true, "bare_ionisation_energy_eV": 5.76, "bare_electron_affinity_eV": 3.98}, "film": {"formula": "CoSi", "space_group": "P2_13", "lattice_lengths_A": [4.376, 4.376, 4.376], "face": "(100)", "cells_in_the_ending": 1, "outer_planes_before_relaxing": "CoSi, CoSi at 0.9 Å, CoSi at 2.2 Å", "on_the_relaxed_bare_face": "each element's outermost atom lies at a depth of 0.0 Å for Si and 0.0 Å for Co", "note": "The lattice lengths are the unstrained crystal's, and the bare levels the strained film's.", "bare_work_function_eV": 4.56}, "fit": "6 cells of CoSi(100) on 5 of InGaP₂(100), with [012] along [02-1], in 113.7 Å² and 264 atoms; the film is strained by +1.8% and −2.8% in the plane and +0.6% along its normal", "values": {"electron_barrier_eV": 0.87, "hole_barrier_eV": 0.91, "work_of_separation_J_per_m2": 1.59, "shortest_distance_across_A": 2.19, "interface_dipole_eV": -0.29}, "standard_errors": {}, "definitions": {"electron_barrier_eV": "The substrate's conduction edge less the Fermi level.", "hole_barrier_eV": "The Fermi level less the substrate's valence edge.", "work_of_separation_J_per_m2": "The energy to part the interface into two relaxed slabs, with the film still strained.", "shortest_distance_across_A": "The shortest distance between an atom of the substrate and one of the film.", "interface_dipole_eV": "How far joining raises the film's levels against the substrate's, from where a common vacuum level puts them."}, "search": ["the learned potential PET-MAD, with D3's dispersion, relaxed 32 placings of 2 pairs of endings, and has a work of separation of 1.65 J/m² for this one", "InGaP₂ ends, before relaxing and in one cell of its face, in GaP, InP at 2.0 Å", "CoSi ends, before relaxing and in one cell of its face, in CoSi, CoSi at 0.9 Å, CoSi at 2.2 Å", "InGaP₂'s indices are on its ordered cell's axes, and its (100) is the (110) face of its parent zincblende", "CoSi is chiral, and the search may have laid it in either hand"], "other_endings": ["in the same DFT with InGaP₂ ending in InP, GaP at 2.0 Å, which ranks 0.08 J/m² behind: electron barrier 1.02 eV, hole barrier 0.76 eV, dipole −0.10 eV and work of separation 1.51 J/m², with a bare ionisation energy of 5.42 eV for InGaP₂ and Co–P nearest across (its joined cell's furthest atom, of In, moved 0.68 Å)"], "bonding": "shortest distance across 2.19 Å (Co–P, the film's atom first); contacts within 1.17 times their covalent radii and 0.7 Å of both atoms' shortest: Co–P 5.3 per nm² at 2.19–2.56 Å, Si–P 3.5 per nm² at 2.28–2.41 Å, Co–Ga 3.5 per nm² at 2.30–2.47 Å, Si–Ga 2.6 per nm² at 2.50–2.54 Å", "structure": {"cell_A": [[-7.969, 5.709, 0.0], [-3.985, -11.418, 0.0], [0.0, 0.0, 50.4]], "symbols": "In P Ga P In P Ga P In P Ga P In P Ga P In P Ga P In P Ga P In P Ga P In P Ga P In P Ga P In P Ga P In P Ga P In P Ga P In P Ga P In P Ga P In P Ga P In P Ga P In P Ga P In P Ga P In P Ga P In P Ga P In P Ga P In P Ga P In P Ga P In P Ga P In P Ga P In P Ga P In P Ga P In P Ga P In P Ga P In P Ga P Co Si Si Co Co Si Si Co Co Si Si Co Co Si Si Co Co Si Si Co Co Si Si Co Co Si Si Co Co Si Si Co Co Si Si Co Co Si Si Co Co Si Si Co Co Si Si Co Co Si Si Co Co Si Si Co Co Si Si Co Co Si Si Co Co Si Si Co Co Si Si Co Co Si Si Co Co Si Si Co Co Si Si Co Co Si Si Co Co Si Si Co Co Si Si Co Co Si Si Co Co Si Si Co Co Si Si Co Co Si Si Co Co Si Si Co Co Si Si Co Co Si Si Co Co Si Si Co Co Si Si Co Co Si Si Co Co Si Si Co Co Si Si Co", "substrate_atoms": 120, "positions_from_the_learned_potential_A": [[-7.98, -6.11, 7.91], [-5.98, -1.76, 7.35], [-5.98, -2.86, 9.46], [-7.97, -4.18, 9.49], [-7.97, -5.72, 11.52], [-5.98, -1.58, 11.49], [-5.98, -2.85, 13.49], [-7.97, -4.16, 13.49], [-7.97, -5.71, 15.48], [-5.98, -1.55, 15.48], [-5.98, -2.85, 17.47], [-7.97, -4.16, 17.47], [-7.97, -5.71, 19.47], [-5.98, -1.55, 19.47], [-5.98, -2.85, 21.46], [-7.97, -4.16, 21.46], [-7.97, -5.71, 23.45], [-5.98, -1.55, 23.45], [-5.96, -2.89, 25.39], [-7.98, -4.15, 25.48], [-7.95, -5.57, 27.58], [-5.95, -1.63, 27.37], [-5.2, -2.63, 29.34], [-7.4, -4.7, 30.09], [-7.98, -0.4, 7.91], [-5.98, 3.95, 7.35], [-5.98, 2.84, 9.46], [-7.97, 1.53, 9.49], [-7.97, -0.01, 11.52], [-5.98, 4.13, 11.49], [-5.98, 2.85, 13.49], [-7.97, 1.55, 13.49], [-7.97, -0.0, 15.48], [-5.98, 4.16, 15.48], [-5.98, 2.85, 17.47], [-7.97, 1.55, 17.47], [-7.97, -0.0, 19.47], [-5.98, 4.16, 19.47], [-5.98, 2.85, 21.46], [-7.97, 1.55, 21.46], [-7.97, -0.0, 23.45], [-5.98, 4.16, 23.45], [-5.99, 2.88, 25.45], [-7.95, 1.49, 25.52], [-7.97, -0.13, 27.53], [-5.97, 4.26, 27.43], [-5.96, 2.73, 29.16], [-8.04, 1.64, 29.37], [-3.99, -6.11, 7.91], [-2.0, -1.76, 7.35], [-1.99, -2.86, 9.46], [-3.98, -4.18, 9.49], [-3.98, -5.72, 11.52], [-1.99, -1.58, 11.49], [-1.99, -2.85, 13.49], [-3.98, -4.16, 13.49], [-3.98, -5.71, 15.48], [-1.99, -1.55, 15.48], [-1.99, -2.85, 17.47], [-3.98, -4.16, 17.47], [-3.98, -5.71, 19.47], [-1.99, -1.55, 19.47], [-1.99, -2.85, 21.46], [-3.98, -4.16, 21.46], [-3.98, -5.71, 23.45], [-1.99, -1.55, 23.45], [-1.97, -2.89, 25.4], [-3.96, -4.17, 25.42], [-3.95, -5.77, 27.37], [-1.98, -1.5, 27.3], [-1.98, -2.72, 29.29], [-3.65, -4.35, 29.37], [-3.99, -0.4, 7.91], [-5.98, -7.47, 7.35], [-5.98, -8.57, 9.46], [-3.98, 1.53, 9.49], [-3.98, -0.01, 11.52], [-5.98, -7.28, 11.49], [-5.98, -8.56, 13.49], [-3.98, 1.55, 13.49], [-3.98, -0.0, 15.48], [-5.98, -7.26, 15.48], [-5.98, -8.56, 17.47], [-3.98, 1.55, 17.47], [-3.98, -0.0, 19.47], [-5.98, -7.26, 19.47], [-5.98, -8.56, 21.46], [-3.98, 1.55, 21.46], [-3.98, -0.0, 23.45], [-5.98, -7.26, 23.45], [-6.0, -8.57, 25.4], [-4.01, 1.56, 25.47], [-4.0, -0.03, 27.44], [-6.03, -7.17, 27.29], [-6.28, -8.28, 29.32], [-3.95, 1.41, 29.56], [-7.98, 5.31, 7.91], [-9.97, -1.76, 7.35], [-9.96, -2.86, 9.46], [-3.98, -9.88, 9.49], [-7.97, 5.7, 11.52], [-9.96, -1.58, 11.49], [-9.96, -2.85, 13.49], [-3.98, -9.87, 13.49], [0.0, 0.0, 15.48], [-9.96, -1.55, 15.48], [-9.96, -2.85, 17.47], [-3.98, -9.87, 17.47], [0.0, 0.0, 19.47], [-9.96, -1.55, 19.47], [-9.96, -2.85, 21.46], [-3.98, -9.87, 21.46], [0.0, 0.0, 23.45], [-9.96, -1.55, 23.45], [-9.96, -2.86, 25.42], [-3.99, -9.85, 25.43], [-4.03, -11.36, 27.45], [-9.98, -1.67, 27.47], [-10.36, -2.92, 29.46], [-4.43, -9.84, 29.42], [-5.26, 1.01, 42.98], [-2.9, 1.25, 43.05], [-4.29, -0.91, 42.37], [-7.86, -8.3, 42.15], [-3.69, 0.79, 40.87], [-6.04, -8.89, 40.9], [-4.68, 2.76, 40.06], [-1.13, 0.65, 39.99], [-5.27, 1.04, 38.73], [-2.94, 1.21, 38.69], [-4.29, -0.93, 37.88], [-7.85, -8.33, 37.82], [-3.71, 0.8, 36.54], [-6.05, -8.89, 36.5], [-4.68, 2.75, 35.68], [-1.15, 0.64, 35.62], [-5.25, 1.03, 34.35], [-2.94, 1.19, 34.25], [-4.28, -0.9, 33.43], [-7.83, -8.33, 33.44], [-3.72, 0.86, 31.91], [-6.02, -8.85, 32.08], [-4.74, 2.83, 31.33], [-1.04, 0.65, 31.32], [-7.25, -4.7, 42.98], [-4.9, -4.46, 43.05], [-6.29, -6.62, 42.37], [-5.87, -2.59, 42.15], [-5.69, -4.92, 40.87], [-4.04, -3.18, 40.9], [-6.67, -2.95, 40.06], [-3.12, -5.06, 39.99], [-7.26, -4.67, 38.73], [-4.93, -4.5, 38.69], [-6.29, -6.64, 37.88], [-5.85, -2.62, 37.82], [-5.71, -4.91, 36.54], [-4.05, -3.18, 36.5], [-6.66, -2.94, 35.69], [-3.12, -5.06, 35.64], [-7.26, -4.68, 34.41], [-4.91, -4.49, 34.33], [-6.27, -6.64, 33.51], [-5.86, -2.62, 33.49], [-5.72, -4.88, 32.26], [-4.05, -3.17, 32.1], [-6.71, -2.88, 31.34], [-3.2, -5.12, 31.35], [-5.26, -8.51, 42.98], [-2.9, -8.26, 43.05], [-4.29, -10.42, 42.37], [-3.88, -6.39, 42.15], [-3.69, -8.72, 40.87], [-10.02, -1.27, 40.9], [-4.68, -6.76, 40.06], [-9.1, -3.15, 39.99], [-5.27, -8.48, 38.73], [-2.94, -8.31, 38.69], [-4.29, -10.45, 37.88], [-3.86, -6.42, 37.82], [-3.71, -8.72, 36.54], [-10.03, -1.28, 36.5], [-4.67, -6.75, 35.68], [-9.1, -3.16, 35.65], [-5.27, -8.48, 34.38], [-2.92, -8.3, 34.33], [-4.31, -10.46, 33.49], [-3.84, -6.44, 33.48], [-3.69, -8.7, 32.24], [-10.02, -1.33, 31.93], [-4.72, -6.77, 31.33], [-9.06, -3.34, 31.3], [-7.25, 4.82, 42.98], [-8.88, -6.36, 43.05], [-6.29, 2.9, 42.37], [-9.85, -4.49, 42.15], [-9.67, -6.82, 40.87], [-8.03, -5.08, 40.9], [-10.65, -4.86, 40.06], [-7.11, -6.96, 39.99], [-7.26, 4.84, 38.73], [-8.91, -6.41, 38.69], [-6.29, 2.87, 37.88], [-9.84, -4.52, 37.82], [-9.69, -6.81, 36.54], [-8.04, -5.09, 36.5], [-10.67, -4.85, 35.7], [-7.1, -6.98, 35.64], [-7.28, 4.84, 34.38], [-8.93, -6.43, 34.37], [-6.31, 2.85, 33.49], [-9.86, -4.54, 33.53], [-9.71, -6.81, 32.26], [-8.09, -5.18, 32.26], [-10.71, -4.94, 31.37], [-7.04, -6.91, 31.25], [-3.27, -2.8, 42.98], [-0.91, -2.56, 43.05], [-2.3, -4.71, 42.37], [-1.88, -0.68, 42.15], [-1.7, -3.01, 40.87], [-8.03, 4.43, 40.9], [-2.69, -1.05, 40.06], [-7.11, 2.56, 39.99], [-3.28, -2.77, 38.73], [-0.94, -2.6, 38.69], [-2.3, -4.74, 37.88], [-1.87, -0.71, 37.82], [-1.72, -3.01, 36.54], [-8.04, 4.43, 36.5], [-2.69, -1.04, 35.67], [-7.11, 2.54, 35.64], [-3.27, -2.75, 34.37], [-0.94, -2.59, 34.29], [-2.32, -4.74, 33.49], [-1.91, -0.71, 33.4], [-1.71, -3.01, 32.18], [-8.05, 4.42, 32.02], [-2.71, -1.11, 31.14], [-7.06, 2.52, 31.32], [-9.24, -0.89, 42.98], [-6.89, -0.65, 43.05], [-8.28, -2.81, 42.37], [-7.86, 1.22, 42.15], [-7.68, -1.11, 40.87], [-6.04, 0.63, 40.9], [-8.66, 0.85, 40.06], [-5.12, -1.25, 39.99], [-9.25, -0.87, 38.73], [-6.92, -0.7, 38.69], [-8.28, -2.84, 37.88], [-7.85, 1.19, 37.82], [-7.7, -1.11, 36.54], [-6.05, 0.62, 36.5], [-8.66, 0.86, 35.68], [-5.1, -1.25, 35.62], [-9.26, -0.86, 34.38], [-6.91, -0.7, 34.32], [-8.3, -2.85, 33.5], [-7.86, 1.17, 33.47], [-7.73, -1.11, 32.23], [-6.08, 0.59, 32.04], [-8.77, 0.74, 31.33], [-5.11, -1.32, 31.33]], "relaxed_positions_A": [[-7.98, -6.11, 7.91], [-5.98, -1.76, 7.35], [-5.98, -2.86, 9.46], [-7.97, -4.18, 9.49], [-7.97, -5.72, 11.52], [-5.98, -1.58, 11.49], [-5.98, -2.85, 13.49], [-7.97, -4.16, 13.49], [-7.97, -5.71, 15.48], [-5.98, -1.55, 15.48], [-5.98, -2.85, 17.47], [-7.97, -4.16, 17.47], [-7.97, -5.71, 19.47], [-5.98, -1.55, 19.47], [-5.98, -2.85, 21.46], [-7.97, -4.16, 21.46], [-7.97, -5.71, 23.45], [-5.98, -1.55, 23.45], [-5.98, -2.88, 25.39], [-7.99, -4.15, 25.46], [-7.97, -5.54, 27.59], [-5.97, -1.63, 27.39], [-5.23, -2.66, 29.36], [-7.45, -4.7, 30.08], [-7.98, -0.4, 7.91], [-5.98, 3.95, 7.35], [-5.98, 2.84, 9.46], [-7.97, 1.53, 9.49], [-7.97, -0.01, 11.52], [-5.98, 4.13, 11.49], [-5.98, 2.85, 13.49], [-7.97, 1.55, 13.49], [-7.97, 0.0, 15.48], [-5.98, 4.16, 15.48], [-5.98, 2.85, 17.47], [-7.97, 1.55, 17.47], [-7.97, 0.0, 19.47], [-5.98, 4.16, 19.47], [-5.98, 2.85, 21.46], [-7.97, 1.55, 21.46], [-7.97, 0.0, 23.45], [-5.98, 4.16, 23.45], [-6.0, 2.89, 25.46], [-7.96, 1.49, 25.52], [-7.97, -0.1, 27.55], [-5.98, 4.25, 27.46], [-5.99, 2.73, 29.22], [-8.08, 1.66, 29.4], [-3.99, -6.11, 7.91], [-2.0, -1.76, 7.35], [-1.99, -2.86, 9.46], [-3.98, -4.18, 9.49], [-3.98, -5.72, 11.52], [-1.99, -1.58, 11.49], [-1.99, -2.85, 13.49], [-3.98, -4.16, 13.49], [-3.98, -5.71, 15.48], [-1.99, -1.55, 15.48], [-1.99, -2.85, 17.47], [-3.98, -4.16, 17.47], [-3.98, -5.71, 19.47], [-1.99, -1.55, 19.47], [-1.99, -2.85, 21.46], [-3.98, -4.16, 21.46], [-3.98, -5.71, 23.45], [-1.99, -1.55, 23.45], [-1.98, -2.91, 25.37], [-3.98, -4.17, 25.42], [-3.95, -5.76, 27.38], [-2.0, -1.47, 27.21], [-2.01, -2.64, 29.21], [-3.62, -4.34, 29.38], [-3.99, -0.4, 7.91], [-5.98, -7.47, 7.35], [-5.98, -8.57, 9.46], [-3.98, 1.53, 9.49], [-3.98, -0.01, 11.52], [-5.98, -7.28, 11.49], [-5.98, -8.56, 13.49], [-3.98, 1.55, 13.49], [-3.98, 0.0, 15.48], [-5.98, -7.26, 15.48], [-5.98, -8.56, 17.47], [-3.98, 1.55, 17.47], [-3.98, 0.0, 19.47], [-5.98, -7.26, 19.47], [-5.98, -8.56, 21.46], [-3.98, 1.55, 21.46], [-3.98, 0.0, 23.45], [-5.98, -7.26, 23.45], [-6.01, -8.56, 25.41], [-4.02, 1.58, 25.47], [-4.03, -0.02, 27.43], [-6.05, -7.15, 27.29], [-6.3, -8.27, 29.33], [-3.93, 1.39, 29.6], [-7.98, 5.31, 7.91], [-9.97, -1.76, 7.35], [-9.96, -2.86, 9.46], [-3.98, -9.88, 9.49], [-7.97, 5.7, 11.52], [-9.96, -1.58, 11.49], [-9.96, -2.85, 13.49], [-3.98, -9.87, 13.49], [0.0, 0.0, 15.48], [-9.96, -1.55, 15.48], [-9.96, -2.85, 17.47], [-3.98, -9.87, 17.47], [0.0, 0.0, 19.47], [-9.96, -1.55, 19.47], [-9.96, -2.85, 21.46], [-3.98, -9.87, 21.46], [0.0, 0.0, 23.45], [-9.96, -1.55, 23.45], [-9.97, -2.86, 25.42], [-4.0, -9.84, 25.43], [-4.04, -11.35, 27.46], [-9.97, -1.66, 27.46], [-10.33, -2.9, 29.46], [-4.42, -9.81, 29.42], [-5.24, 1.0, 43.06], [-2.88, 1.24, 43.13], [-4.27, -0.92, 42.45], [-7.84, -8.31, 42.23], [-3.67, 0.78, 40.95], [-6.02, -8.9, 40.97], [-4.66, 2.74, 40.14], [-1.11, 0.64, 40.06], [-5.25, 1.02, 38.81], [-2.91, 1.2, 38.77], [-4.27, -0.94, 37.95], [-7.82, -8.34, 37.9], [-3.69, 0.79, 36.62], [-6.02, -8.9, 36.58], [-4.65, 2.74, 35.75], [-1.13, 0.62, 35.69], [-5.23, 1.01, 34.4], [-2.92, 1.18, 34.31], [-4.29, -0.9, 33.47], [-7.82, -8.35, 33.48], [-3.69, 0.81, 31.89], [-6.0, -8.88, 32.11], [-4.71, 2.81, 31.37], [-1.01, 0.63, 31.32], [-7.23, -4.71, 43.06], [-4.87, -4.47, 43.13], [-6.26, -6.63, 42.45], [-5.85, -2.6, 42.23], [-5.66, -4.93, 40.95], [-4.02, -3.19, 40.97], [-6.65, -2.97, 40.14], [-3.1, -5.07, 40.06], [-7.24, -4.69, 38.81], [-4.91, -4.51, 38.77], [-6.27, -6.65, 37.95], [-5.83, -2.63, 37.9], [-5.68, -4.92, 36.62], [-4.03, -3.2, 36.58], [-6.65, -2.95, 35.76], [-3.09, -5.07, 35.7], [-7.24, -4.68, 34.45], [-4.89, -4.5, 34.4], [-6.25, -6.66, 33.56], [-5.86, -2.63, 33.54], [-5.71, -4.89, 32.33], [-4.03, -3.18, 32.15], [-6.73, -2.94, 31.38], [-3.21, -5.13, 31.38], [-5.24, -8.52, 43.06], [-2.88, -8.28, 43.13], [-4.27, -10.43, 42.45], [-3.85, -6.4, 42.23], [-3.67, -8.73, 40.95], [-10.0, -1.29, 40.97], [-4.66, -6.77, 40.14], [-9.08, -3.17, 40.06], [-5.25, -8.49, 38.81], [-2.91, -8.32, 38.77], [-4.27, -10.46, 37.95], [-3.84, -6.43, 37.9], [-3.69, -8.73, 36.62], [-10.01, -1.29, 36.58], [-4.65, -6.76, 35.76], [-9.07, -3.18, 35.71], [-5.25, -8.5, 34.42], [-2.9, -8.31, 34.39], [-4.3, -10.47, 33.55], [-3.83, -6.44, 33.53], [-3.67, -8.71, 32.28], [-10.01, -1.33, 31.96], [-4.71, -6.78, 31.4], [-9.09, -3.36, 31.33], [-7.23, 4.8, 43.06], [-8.86, -6.37, 43.13], [-6.26, 2.89, 42.45], [-9.83, -4.5, 42.23], [-9.65, -6.83, 40.95], [-8.01, -5.09, 40.97], [-10.63, -4.87, 40.14], [-7.09, -6.97, 40.06], [-7.24, 4.83, 38.81], [-8.89, -6.42, 38.77], [-6.27, 2.86, 37.95], [-9.82, -4.53, 37.9], [-9.67, -6.83, 36.62], [-8.02, -5.1, 36.58], [-10.64, -4.86, 35.77], [-7.08, -6.99, 35.7], [-7.25, 4.83, 34.43], [-8.91, -6.44, 34.42], [-6.3, 2.83, 33.55], [-9.86, -4.55, 33.55], [-9.7, -6.83, 32.28], [-8.06, -5.2, 32.28], [-10.7, -4.96, 31.44], [-7.01, -6.92, 31.28], [-3.24, -2.81, 43.06], [-0.89, -2.57, 43.13], [-2.28, -4.72, 42.45], [-1.86, -0.7, 42.23], [-1.68, -3.02, 40.95], [-8.01, 4.42, 40.97], [-2.66, -1.06, 40.14], [-7.09, 2.54, 40.06], [-3.26, -2.78, 38.81], [-0.92, -2.61, 38.77], [-2.28, -4.75, 37.95], [-1.85, -0.73, 37.9], [-1.7, -3.02, 36.62], [-8.02, 4.42, 36.58], [-2.67, -1.05, 35.75], [-7.08, 2.53, 35.7], [-3.26, -2.73, 34.41], [-0.92, -2.58, 34.37], [-2.31, -4.76, 33.56], [-1.91, -0.7, 33.39], [-1.69, -3.04, 32.3], [-8.03, 4.39, 32.09], [-2.72, -1.18, 31.16], [-7.09, 2.47, 31.36], [-9.22, -0.91, 43.06], [-6.87, -0.66, 43.13], [-8.26, -2.82, 42.45], [-7.84, 1.21, 42.23], [-7.66, -1.12, 40.95], [-6.02, 0.62, 40.97], [-8.64, 0.84, 40.14], [-5.1, -1.26, 40.06], [-9.23, -0.88, 38.81], [-6.9, -0.71, 38.77], [-8.26, -2.85, 37.95], [-7.82, 1.18, 37.9], [-7.68, -1.12, 36.62], [-6.02, 0.61, 36.58], [-8.64, 0.85, 35.75], [-5.08, -1.26, 35.68], [-9.23, -0.87, 34.43], [-6.9, -0.71, 34.38], [-8.29, -2.86, 33.55], [-7.84, 1.15, 33.5], [-7.73, -1.13, 32.26], [-6.05, 0.57, 32.11], [-8.8, 0.74, 31.37], [-5.13, -1.36, 31.36]], "largest_force_eV_per_A": 0.05}, "notes_on_the_results": {"warnings": ["The crystals have begun to react or mix, and the values include that. These atoms have lost at least half of their shortest bonds to their own crystal, and are bonded to the other: 1 P of InGaP₂ (from Ga to Si)."]}, "run_times": ["structure search with the learned potential PET-MAD and D3 (264 atoms): 565 s on 16 vCPUs (AMD EPYC).", "r²SCAN+rVV10 potentials and edges of a bulk crystal in our DFT code (4 atoms): 5 s on 16 vCPUs (AMD EPYC).", "HSE06 band edges of a bulk crystal in our DFT code (4 atoms): 8 s on 16 vCPUs (AMD EPYC).", "r²SCAN+rVV10 relaxation of a slab in our DFT code, 5 runs (120 to 264 atoms): 111 to 911 s each on 16 vCPUs (AMD EPYC).", "r²SCAN+rVV10 single point of a slab in our DFT code, 2 runs (264 atoms): 599 to 633 s each on 60 vCPUs (Intel Xeon).", "r²SCAN+rVV10 single point of a slab in our DFT code, 3 runs (120 to 144 atoms): 227 to 261 s each on 16 vCPUs (AMD EPYC, Intel Xeon)."]}